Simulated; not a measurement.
{"title": "Diffusion of Cd through TaSi₂, as an interstitial", "series": ["Cd in silicides, between the sites", "Guests in TaSi₂, between the sites"], "method": "Plane-wave PAW DFT in our DFT code, in a neutral periodic cell of the ideal crystal, of fixed size, at 0 K, with no zero-point energy or spin–orbit coupling. The learned potential PET-OMat-S 1.0 proposed starting structures, and gives none of the values. r²SCAN relaxed them with quicker settings: a 2×2×2 k-mesh, a smearing of 0.2 eV, coarser grids, larger cores for a host's late metals, and plane waves that fade out around 390 eV. r²SCAN's energies are single points at those structures, on a 5×5×5 mesh (interpolated from a coarser one) with that cutoff at 390 eV and a search for lower electronic and magnetic states, and are extrapolated from a smearing of 0.1 eV to none. PBEsol, RPBE and optB86b-vdW gave single points on the coarse mesh, with spin only where r²SCAN has moments and with those structures stretched to each one's own lattice, and take r²SCAN's correction for the mesh. Tantalum has 13 valence electrons.", "search": "The potential found 15 forms and tried 90 paths between them. r²SCAN then made 18 relaxations, screened the saddles that could matter by single points, and made 13 climbing-image elastic bands, from bent starts. No saddle's vibrations were calculated. The search lets the guest push out a host atom that stays near, but adds no other defect to the ideal crystal. This is diffusion through the perfect lattice, while in a real film grain boundaries are often much faster.", "definitions": "The migration barrier is the highest saddle of the lowest path found on which the guest can travel without end, over the defect's lowest form. The highest saddle over the guest's own element is the solution energy plus the barrier. The guest comes from hexagonal close-packed Cd. A relaxation volume is by how much the defect would swell the crystal at a fixed shape (which the bulk modulus also assumes), and directions are on the conventional cell's three axes.", "known_errors": "Interstitials' barriers in compounds haven't been checked against measurements. In tests, a final mesh 1.6 times as dense moved 9 barriers by 0.01 eV on average (0.4% of their size, and 0.03 eV at most), and 21 vacancies' formation energies by 0.03 eV on average (1.4% of their size, and 0.13 eV at most). Cells of twice the size moved 14 barriers by 0.09 eV on average (3.0% of their size, and 0.39 eV at most), and 12 vacancies' formation energies by 0.07 eV on average (2.3% of their size, and 0.29 eV at most). VASP in our DFT code's place moved 7 barriers by 0.01 eV on average (0.3% of their size, and 0.02 eV at most), and 4 vacancies' formation energies by 0.01 eV on average (0.3% of their size, and 0.02 eV at most). The search can miss a lower path or form. Of 53 routes that a test searched again, twice as hard and with other potentials, 4 ended with a saddle or a resting form over 0.1 eV lower, and 2 with one that much higher, by up to 23% of the barrier. ", "host": {"name": "TaSi₂", "structure": "CrSi₂ type", "space_group": "P6_222 (180)", "r²SCAN lattice constants, Å": [4.777, 4.777, 6.556], "r²SCAN bulk modulus, GPa": 196, "supercell": "162 sites, at least 13.11 Å from their images", "formation energy, eV per atom": {"r²SCAN": -0.46, "PBEsol": -0.58, "RPBE": -0.44, "optB86b-vdW": -0.45}, "r²SCAN mean Bader charges, e": {"Ta": 0.94, "Si": -0.47}, "r²SCAN chemical potentials, in eV from the pure elements'": {"Ta-rich": {"Ta": 0.0, "Si": -0.69}, "Si-rich": {"Ta": -1.38, "Si": 0.0}}}, "values": {"migration barrier, eV": {"r²SCAN": 1.28, "PBEsol": 1.15, "RPBE": 1.16, "optB86b-vdW": 1.17}, "solution energy, eV": {"r²SCAN": 6.23, "PBEsol": 6.13, "RPBE": 6.1, "optB86b-vdW": 5.94}, "highest saddle over the guest's own element, eV": {"r²SCAN": 7.51, "PBEsol": 7.28, "RPBE": 7.26, "optB86b-vdW": 7.11}, "directions": "That barrier is for travel along [0 0 1] or any equivalent.", "migration barrier in all three dimensions, eV": {"r²SCAN": 1.31, "PBEsol": 1.15, "RPBE": 1.22, "optB86b-vdW": 1.19}, "agreement": "r²SCAN, PBEsol, RPBE and optB86b-vdW put the migration barrier from 1.15 to 1.28 eV, a spread of 10% of r²SCAN's value."}, "rates": {"about": "Each is log₁₀ of a rate in s⁻¹, as ν exp(−E/kT) with that functional's energy. ν is 3.2 THz, the frequency in a sine-shaped well of the limiting hop's r²SCAN height, length and mass. That leaves out the entropy and the number of equivalent hops, which can add two or more decades, and an error of 0.1 eV is 0.75 decades at 400 °C.", "one interstitial's passages over the highest saddle": {"100 °C": {"r²SCAN": -4.8, "PBEsol": -3.0, "RPBE": -3.2, "optB86b-vdW": -3.3}, "400 °C": {"r²SCAN": 2.9, "PBEsol": 3.9, "RPBE": 3.8, "optB86b-vdW": 3.8}, "800 °C": {"r²SCAN": 6.5, "PBEsol": 7.1, "RPBE": 7.0, "optB86b-vdW": 7.0}}}, "the lowest form, in r²SCAN": {"form": "The guest is on a site of Si, 0.06 Å from its centre. An atom of Si (3.6 Å from the guest) lies off the sites, 2.21 Å from an atom of Si.", "guest's nearest atoms' distances, Å": {"Si": [2.52, 2.59, 2.74, 2.77, 2.85, 3.18, 3.24], "Ta": [2.72, 2.73, 2.81, 2.88, 2.89]}, "guest's moment, μB": 0.0, "relaxation volume, Å³": 26.3, "atoms around the guest (x y z from it, Å)": "Si 1.07 -1.08 2.01; Si 0.06 1.34 -2.21; Ta 0.02 -1.49 -2.27; Ta -1.27 0.67 2.32; Si 2.43 1.27 -0.06; Si -2.45 1.28 0.04; Ta -0.02 2.81 -0.04; Si -0.09 -2.84 -0.02; Ta 2.49 -1.45 -0.02; Ta -2.48 -1.48 0.02; Si 2.31 -0.02 -2.18; Si -2.42 -0.03 -2.15; Si -1.24 -2.19 2.21; Si 1.48 2.35 1.88"}, "the highest saddle, in r²SCAN": {"on a hop in which": "the guest moves 1.52 Å and an atom of Si moves 1.31 Å", "guest's nearest atoms' distances, Å": {"Si": [2.33, 2.33, 2.41, 2.51], "Ta": [2.61, 2.65, 2.81]}, "guest's moment, μB": 0.0, "relaxation volume, Å³": 27.1, "atoms around the guest (x y z from it, Å)": "Si 1.77 -0.26 -1.49; Si -0.81 1.31 1.75; Si -1.89 -1.19 -0.90; Si -0.35 -1.97 1.51; Ta -1.78 1.73 -0.81; Ta 2.13 -0.52 1.50; Ta 0.78 -2.58 -0.80; Ta -2.82 -0.42 1.44; Si 0.81 3.00 -0.75; Si -1.56 0.24 -2.94; Si 1.96 2.34 1.41; Si 0.56 -1.21 -3.15; Ta 0.78 1.61 -2.97"}, "path": {"about": "Energies here are r²SCAN's with the quicker settings, over form A, which is the lowest with the final ones. These hops can be repeated without end, and each round advances the guest by 2.19 Å along [0 0 1] on average.", "forms": {"A": {"energy, eV": 0.0, "form": "The guest is on a site of Si, 0.06 Å from its centre. An atom of Si (3.6 Å from the guest) lies off the sites, 2.21 Å from an atom of Si."}, "B": {"energy, eV": 0.07, "form": "The guest is on a site of Si, 0.36 Å from its centre. Empty or shared site: Si (3.5 Å from the guest). An atom of Si (2.3 Å from the guest) lies off the sites, 2.19 Å from an atom of Si. An atom of Si (3.9 Å from the guest) lies off the sites, 2.19 Å from an atom of Si."}, "C": {"energy, eV": 0.29, "form": "The guest is on a site of Si, 0.06 Å from its centre. An atom of Si (3.8 Å from the guest) lies off the sites, 2.19 Å from an atom of Si."}, "D": {"energy, eV": 0.63, "form": "The guest is on a site of Si, 0.39 Å from its centre. An atom of Si (2.3 Å from the guest) lies off the sites, 2.17 Å from an atom of Si."}, "E": {"energy, eV": 0.88, "form": "The guest lies off the sites, 1.7 Å from the nearest."}}, "hops": [{"from": "B", "to": "C", "in which": "an atom of Si moves 2.1 Å", "top, eV": 0.53}, {"from": "C", "to": "A", "in which": "an atom of Si moves 1.34 Å and an atom of Si moves 1.2 Å", "top, eV": 0.44}, {"from": "A", "to": "D", "in which": "an atom of Si moves 1.37 Å and an atom of Si moves 1.35 Å", "top, eV": 0.75}, {"from": "D", "to": "E", "in which": "the guest moves 1.52 Å and an atom of Si moves 1.31 Å", "top, eV": 1.29}, {"from": "E", "to": "D", "in which": "the guest moves 1.52 Å and an atom of Si moves 1.31 Å", "top, eV": 1.29}, {"from": "D", "to": "A", "in which": "an atom of Si moves 1.37 Å and an atom of Si moves 1.35 Å", "top, eV": 0.75}, {"from": "A", "to": "C", "in which": "an atom of Si moves 1.34 Å and an atom of Si moves 1.2 Å", "top, eV": 0.44}, {"from": "C", "to": "C", "in which": "an atom of Si moves 1.36 Å and an atom of Si moves 1.36 Å", "top, eV": 0.3}, {"from": "C", "to": "B", "in which": "an atom of Si moves 2.1 Å", "top, eV": 0.53}]}, "run_times": ["r²SCAN relaxation of the perfect supercell, in our DFT code (162 atoms): 145 s on 16 vCPUs (AMD EPYC).", "r²SCAN single points at the full cutoff, on the fine mesh with a search for lower electronic states, and on the coarse mesh, in our DFT code (162 atoms): 557 s on 32 vCPUs (AMD EPYC).", "single points in PBEsol, RPBE, optB86b-vdW, in our DFT code (162 atoms): 196 s on 8 vCPUs (AMD EPYC).", "relaxations of a reference crystal or molecule in each functional, in our DFT code, 8 runs (1 to 9 atoms): 5 to 43 s each on 8 vCPUs (AMD EPYC, AMD EPYC 9755, Intel Xeon 6975P-C).", "a search for forms and paths with the learned potential PET-OMat-S 1.0, which only proposes structures (163 atoms): 1,203 s on 8 vCPUs (Intel Xeon).", "a stretch of the search for the lowest path, which is many r²SCAN relaxations and elastic bands, in our DFT code (163 atoms): 445 s on one H100.", "r²SCAN single points at the full cutoff, on the fine mesh with a search for lower electronic states, and on the coarse mesh, in our DFT code, 4 runs (163 atoms): 32 to 54 s each on one H100.", "single points in PBEsol, RPBE, optB86b-vdW, in our DFT code (163 atoms): 25 s on one H100."]}